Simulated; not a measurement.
{"material": "A monolayer of NbOBr₂, of NbOI₂'s type, at −2% strain along x (with y held), with 180° walls", "method": "Plane-wave PAW DFT in VASP, with static nuclei and no spin or spin–orbit coupling, for a free-standing layer. The layer's type of structure is assumed, and it may never have been made in that form. The FFT grids are set by hand, so that compared runs share them, and VASP warns wherever one is under its accurate size.", "definitions": "The layer has metal–oxygen chains along x, which halogens bridge along y, in a rectangular cell of 8 atoms. Its polar shift is the metals' along x, from midway between their oxygens. The pairing is the difference between the long and short metal–metal distances along y.", "known_errors": ["These walls weren't checked against measurements. Their energy follows the depth of the polar well, which differs widely between the methods."], "notes_on_the_results": {"doubts": ["No result for r²SCAN+rVV10: The layer has no polar well, and so no wall.", "No result for PBEsol: The layer has no polar well, and so no wall.", "No result for LDA: The layer has no polar well, and so no wall."]}, "run_times": ["r²SCAN+rVV10 relaxation in VASP, 6 runs (8 atoms): 372 to 2,372 s each on 16 vCPUs (AMD EPYC, Intel Xeon).", "PBEsol relaxation in VASP, 3 runs (8 atoms): 141 to 889 s each on 16 vCPUs (AMD EPYC).", "LDA relaxation in VASP, 3 runs (8 atoms): 121 to 1,164 s each on 16 vCPUs (AMD EPYC)."]}